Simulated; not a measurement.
{"series": "Selective deposition: Ru(acac)₂(CO)₂ [bis(acetylacetonato)dicarbonylruthenium] on a layer of SiMe₂(NMe₂)₂ [bis(dimethylamino)dimethylsilane] on each surface", "what_changes": "the surface", "about": "These values are gathered from the members' own records, and the series may have further members that aren't given here. A pair of members is compared in the methods that have both. The methods disagree on it if two put it in opposite orders, each by more than any stated margin, and it's otherwise too close to tell if one is within that margin. Signs are counted likewise. A percentage is null where the mean size is within the margin. Agreement between methods doesn't show that they're right.", "quantities": [{"quantity": "the whole precursor's adsorption energy on the full layer, in eV", "methods_and_checks": ["Plane-wave PAW DFT on slabs in the DFT code. Learned potentials proposed the structures, r²SCAN+rVV10 converged them, and any other method is a single point on those. Energies have no zero-point terms. Each member has the fastest of its searched reactions, by transition-state theory at 250 °C and 10 Pa, so the sort can change along the series. A product can fall back until its by-product leaves, or until a further step uses it up, which is assumed to take a second. An H atom that splits off an arriving molecule on a metal is assumed not to return. The layer is one packing in a small periodic cell, on an ideal slab, and a missing molecule repeats in every cell. A real layer has a range of gaps, and boundaries and dirt, and can spread aside to make room. A co-reactant can also change it, as by hydrolysing a silane's remaining ligands. So these numbers don't say whether a real film grows. No barrier in a layer has been checked against a measurement. Forty cases on layers were searched again, from another seed and with twice the effort. In r²SCAN+rVV10, 76 bound states moved by 0.06 eV on average (5% of the binding), and three were lower by 0.2 to 0.9 eV. 126 reactions' tops moved by 0.15 eV (13% of their mean distance from the gas's level): 12 were lower by 0.2 to 1.3 eV, and 14 higher by 0.2 to 1.0. So the fastest rate at 250 °C moved over a hundredfold on 17 of 75 faces. Both searches share their potentials and their rules for sites, and can miss the same path. These are calculated steps on ideal slabs, and no forecast of whether or where a film grows, even where the methods agree. A rule that we built on such steps called 22 of 50 published cases of selective deposition rightly (44%), where always saying “no selectivity” gets 25."], "members": [{"member": "amorphous SiO₂ with 4.1 OH per nm²", "r²SCAN+rVV10": -0.8, "rev-vdW-DF2": -0.74, "optB88-vdW": -1.1, "HSE06-D3(BJ)": -0.84, "ωB97M-V": -0.87}, {"member": "bare TiN(100)", "r²SCAN+rVV10": -1.05, "rev-vdW-DF2": -0.83, "optB88-vdW": -1.21}, {"member": "methylated amorphous SiO₂ (a model of SiOCH), with 2.8 Si–CH₃ and 1.4 OH per nm²", "r²SCAN+rVV10": -0.82, "rev-vdW-DF2": -0.72, "optB88-vdW": -1.11, "HSE06-D3(BJ)": -0.9, "ωB97M-V": -0.89}]}, {"quantity": "the energy of the fastest reaction's top on the full layer, from the reactants, in eV", "methods_and_checks": ["Plane-wave PAW DFT on slabs in the DFT code. Learned potentials proposed the structures, r²SCAN+rVV10 converged them, and any other method is a single point on those. Energies have no zero-point terms. Each member has the fastest of its searched reactions, by transition-state theory at 250 °C and 10 Pa, so the sort can change along the series. A product can fall back until its by-product leaves, or until a further step uses it up, which is assumed to take a second. An H atom that splits off an arriving molecule on a metal is assumed not to return. The layer is one packing in a small periodic cell, on an ideal slab, and a missing molecule repeats in every cell. A real layer has a range of gaps, and boundaries and dirt, and can spread aside to make room. A co-reactant can also change it, as by hydrolysing a silane's remaining ligands. So these numbers don't say whether a real film grows. No barrier in a layer has been checked against a measurement. Forty cases on layers were searched again, from another seed and with twice the effort. In r²SCAN+rVV10, 76 bound states moved by 0.06 eV on average (5% of the binding), and three were lower by 0.2 to 0.9 eV. 126 reactions' tops moved by 0.15 eV (13% of their mean distance from the gas's level): 12 were lower by 0.2 to 1.3 eV, and 14 higher by 0.2 to 1.0. So the fastest rate at 250 °C moved over a hundredfold on 17 of 75 faces. Both searches share their potentials and their rules for sites, and can miss the same path. These are calculated steps on ideal slabs, and no forecast of whether or where a film grows, even where the methods agree. A rule that we built on such steps called 22 of 50 published cases of selective deposition rightly (44%), where always saying “no selectivity” gets 25."], "members": [{"member": "amorphous SiO₂ with 4.1 OH per nm²", "note": "[C₄H₁₂NSi]* + Ru(acac)₂(CO)₂ → [C₄H₁₂NSi]Ru(acac)₂(CO)* + CO, where the inhibitor's group is in square brackets.", "r²SCAN+rVV10": 1.47, "rev-vdW-DF2": 1.58, "optB88-vdW": 1.23, "HSE06-D3(BJ)": 1.44, "ωB97M-V": 0.99}, {"member": "bare TiN(100)", "note": "[C₂H₆N]* + Ru(acac)₂(CO)₂ → [C₂H₆N]Ru(acac)₂(CO)* + CO, where the inhibitor's group is in square brackets. Its top is a constrained structure, and no saddle. The path was still rising at its top, so the true one may be higher, unless that rise was only the springs' strain.", "rev-vdW-DF2": 1.72, "optB88-vdW": 1.25}, {"member": "methylated amorphous SiO₂ (a model of SiOCH), with 2.8 Si–CH₃ and 1.4 OH per nm²", "note": "O–H* + Ru(acac)₂(CO)₂ → O–Ru(acac)(CO)₂* + Hacac. Its top is a constrained structure, and no saddle.", "r²SCAN+rVV10": 0.58, "rev-vdW-DF2": 0.71, "optB88-vdW": 0.25, "HSE06-D3(BJ)": 0.56, "ωB97M-V": 0.43}]}, {"quantity": "the whole precursor's adsorption energy on the layer with one molecule missing, in eV", "methods_and_checks": ["Plane-wave PAW DFT on slabs in the DFT code. Learned potentials proposed the structures, r²SCAN+rVV10 converged them, and any other method is a single point on those. Energies have no zero-point terms. Each member has the fastest of its searched reactions, by transition-state theory at 250 °C and 10 Pa, so the sort can change along the series. A product can fall back until its by-product leaves, or until a further step uses it up, which is assumed to take a second. An H atom that splits off an arriving molecule on a metal is assumed not to return. The layer is one packing in a small periodic cell, on an ideal slab, and a missing molecule repeats in every cell. A real layer has a range of gaps, and boundaries and dirt, and can spread aside to make room. A co-reactant can also change it, as by hydrolysing a silane's remaining ligands. So these numbers don't say whether a real film grows. No barrier in a layer has been checked against a measurement. Forty cases on layers were searched again, from another seed and with twice the effort. In r²SCAN+rVV10, 76 bound states moved by 0.06 eV on average (5% of the binding), and three were lower by 0.2 to 0.9 eV. 126 reactions' tops moved by 0.15 eV (13% of their mean distance from the gas's level): 12 were lower by 0.2 to 1.3 eV, and 14 higher by 0.2 to 1.0. So the fastest rate at 250 °C moved over a hundredfold on 17 of 75 faces. Both searches share their potentials and their rules for sites, and can miss the same path. These are calculated steps on ideal slabs, and no forecast of whether or where a film grows, even where the methods agree. A rule that we built on such steps called 22 of 50 published cases of selective deposition rightly (44%), where always saying “no selectivity” gets 25."], "members": [{"member": "amorphous SiO₂ with 4.1 OH per nm²", "r²SCAN+rVV10": -1.08, "rev-vdW-DF2": -0.95, "optB88-vdW": -1.54, "HSE06-D3(BJ)": -1.19, "ωB97M-V": -1.32}, {"member": "bare TiN(100)", "r²SCAN+rVV10": -4.27, "rev-vdW-DF2": -3.48, "optB88-vdW": -4.0}]}, {"quantity": "the energy of the fastest reaction's top on the layer with one molecule missing, from the reactants, in eV", "methods_and_checks": ["Plane-wave PAW DFT on slabs in the DFT code. Learned potentials proposed the structures, r²SCAN+rVV10 converged them, and any other method is a single point on those. Energies have no zero-point terms. Each member has the fastest of its searched reactions, by transition-state theory at 250 °C and 10 Pa, so the sort can change along the series. A product can fall back until its by-product leaves, or until a further step uses it up, which is assumed to take a second. An H atom that splits off an arriving molecule on a metal is assumed not to return. The layer is one packing in a small periodic cell, on an ideal slab, and a missing molecule repeats in every cell. A real layer has a range of gaps, and boundaries and dirt, and can spread aside to make room. A co-reactant can also change it, as by hydrolysing a silane's remaining ligands. So these numbers don't say whether a real film grows. No barrier in a layer has been checked against a measurement. Forty cases on layers were searched again, from another seed and with twice the effort. In r²SCAN+rVV10, 76 bound states moved by 0.06 eV on average (5% of the binding), and three were lower by 0.2 to 0.9 eV. 126 reactions' tops moved by 0.15 eV (13% of their mean distance from the gas's level): 12 were lower by 0.2 to 1.3 eV, and 14 higher by 0.2 to 1.0. So the fastest rate at 250 °C moved over a hundredfold on 17 of 75 faces. Both searches share their potentials and their rules for sites, and can miss the same path. These are calculated steps on ideal slabs, and no forecast of whether or where a film grows, even where the methods agree. A rule that we built on such steps called 22 of 50 published cases of selective deposition rightly (44%), where always saying “no selectivity” gets 25."], "members": [{"member": "amorphous SiO₂ with 4.1 OH per nm²", "note": "O–H* + Ru(acac)₂(CO)₂ → O–Ru(acac)(CO)₂* + Hacac.", "r²SCAN+rVV10": 0.74, "rev-vdW-DF2": 0.93, "optB88-vdW": 0.34, "HSE06-D3(BJ)": 0.58, "ωB97M-V": 0.51}, {"member": "bare TiN(100)", "note": "Ru(acac)₂(CO)₂ → C₁₂H₁₃O₆Ru* + H*, by C–H scission, with the H going to the face's N.", "r²SCAN+rVV10": -3.12, "rev-vdW-DF2": -2.35, "optB88-vdW": -2.78}]}]}